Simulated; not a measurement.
{"title": "Ordered monolayers of R–COOH (R = octadecyl) on bare Cu(100)", "method": "Plane-wave PAW DFT in VASP 6.6.1, at 0 K with no vibrations. rev-vdW-DF2 relaxed the structures, and r²SCAN+rVV10, optB88-vdW and BEEF-vdW are single points on those. The three vdW-DFs use VASP's recommended PAW datasets at 500 eV, and r²SCAN+rVV10 harder ones at 600 eV. The single points have real-space projectors, a dipole correction and on a metal a finer mesh of k-points than the relaxations. Smearing is Gaussian, of 0.15 eV on a metal and otherwise 0.03, and energies are extrapolated to none. At each density, rigid molecules with extended chains were packed from random starts, the learned potential PET-MAD-S with D3 relaxed and varied the best of those, and DFT relaxed the lowest few. The free molecule is the lowest of up to four conformers, with its chain extended.", "known_errors": "This kind of calculation missed our marks against measured monolayers, each of which was compared at its measured density, or else at the one with the lowest energy per molecule. For 33 layers the change of work function was off by 0.5 to 0.6 eV (69 to 87%, by the functional), mostly too negative, which is about as poor as guessing one value. Only 8 of those were measured from a clean face, and there rev-vdW-DF2 was off by 0.4 eV (56%). The tilts of 22 were off by 23° (109%), mostly too large. The thicknesses of 13 were off by 18%, and the densities of 18 by 19%, both mostly too small. The energies are unchecked. A second, harder search of 55 random layers found a packing over 0.1 eV lower for 3 of them, by up to 0.3 eV (16%). It moved their changes of work function, which depend strongly on the packing, by about 0.14 eV (12%) on average, and by up to 1.6 eV. Finer k-points moved 16 layers' energies by at most 0.02 eV (0.3% on average). The layer is a perfect crystal with at most three molecules in its cell, on a flat face. So small a cell can space the heads unevenly, which overstates a layer's crowding. A real layer has disordered chains, domains and pinholes, and may rebuild the face, as thiolates do on Cu, Ag and Au by binding adatoms. The search started from the stated form of the head, with acidic protons free to move, so another form may be lower. No barrier to forming the layer, or to its falling apart, was calculated. The energies leave out the entropy that a gas loses on binding, and any solvent, so they don't by themselves say which density forms. ", "face": {"name": "bare Cu(100)", "made": "The slab was cut from the bulk crystal, with 4 atomic layers. The lowest 2 are held at the bulk's places. It keeps the lattice constants of r²SCAN+rVV10, and was relaxed again in each layer's own cell."}, "molecule": {"formula": "C₁₉H₃₈O₂", "smiles": "OC(=O)CCCCCCCCCCCCCCCCCC", "R": "octadecyl"}, "equation": "R–COOH → RCOO* + ½ H₂", "notation": "* marks what is on the face, and a negative energy is downhill from the clean face and the gas. A tilt is from the face's normal, and the thickness runs from the clean face's highest atom to each molecule's highest, both other than H, and is averaged over the cell's molecules. The change of work function is that of the vacuum level over the face, against that under the slab.", "layers": [{"molecules_per_nm²": 5.26, "area_per_molecule_Å²": 19.0, "molecules_in_the_cell": 2, "k_points": "6×9", "energy_of_the_equation_per_molecule_eV": {"rev-vdW-DF2": -2.41, "r²SCAN+rVV10": -2.72, "optB88-vdW": -3.19, "BEEF-vdW": -1.66}, "energy_per_area_in_rev-vdW-DF2_eV_per_nm²": -12.7, "change_of_work_function_eV": {"rev-vdW-DF2": -0.82, "r²SCAN+rVV10": -0.83, "optB88-vdW": -0.77, "BEEF-vdW": -0.62}, "work_function_of_the_clean_slab_eV": {"rev-vdW-DF2": 4.83, "r²SCAN+rVV10": 4.66, "optB88-vdW": 4.83, "BEEF-vdW": 4.74}, "tilt_of_each_tail_degrees": [29, 29], "thickness_Å": 22.6, "gauche_bonds_within_the_cell's_tails": 0, "each_molecule's_bonds_to_the_face_Å": ["O–Cu 1.96, O–Cu 1.96", "O–Cu 1.96, O–Cu 1.98"], "packings_relaxed_with_the_potential": 78, "DFT's_other_packings_above_it_eV_per_molecule": [0.0, 0.05]}, {"molecules_per_nm²": 4.51, "area_per_molecule_Å²": 22.2, "molecules_in_the_cell": 2, "k_points": "5×7", "energy_of_the_equation_per_molecule_eV": {"rev-vdW-DF2": -2.41, "r²SCAN+rVV10": -2.65, "optB88-vdW": -3.14, "BEEF-vdW": -2.01}, "energy_per_area_in_rev-vdW-DF2_eV_per_nm²": -10.9, "change_of_work_function_eV": {"rev-vdW-DF2": -0.78, "r²SCAN+rVV10": -0.81, "optB88-vdW": -0.75, "BEEF-vdW": -0.6}, "work_function_of_the_clean_slab_eV": {"rev-vdW-DF2": 4.81, "r²SCAN+rVV10": 4.65, "optB88-vdW": 4.83, "BEEF-vdW": 4.73}, "tilt_of_each_tail_degrees": [36, 35], "thickness_Å": 21.3, "gauche_bonds_within_the_cell's_tails": 0, "each_molecule's_bonds_to_the_face_Å": ["O–Cu 1.96, O–Cu 1.98", "O–Cu 2.03, O–Cu 2.07, O–Cu 2.12"], "packings_relaxed_with_the_potential": 80, "DFT's_other_packings_above_it_eV_per_molecule": [0.02, 0.1]}, {"molecules_per_nm²": 3.94, "area_per_molecule_Å²": 25.4, "molecules_in_the_cell": 1, "k_points": "8×9", "energy_of_the_equation_per_molecule_eV": {"rev-vdW-DF2": -2.41, "r²SCAN+rVV10": -2.73, "optB88-vdW": -3.16, "BEEF-vdW": -1.74}, "energy_per_area_in_rev-vdW-DF2_eV_per_nm²": -9.5, "change_of_work_function_eV": {"rev-vdW-DF2": -0.86, "r²SCAN+rVV10": -0.9, "optB88-vdW": -0.83, "BEEF-vdW": -0.7}, "work_function_of_the_clean_slab_eV": {"rev-vdW-DF2": 4.82, "r²SCAN+rVV10": 4.66, "optB88-vdW": 4.82, "BEEF-vdW": 4.73}, "tilt_of_each_tail_degrees": [47], "thickness_Å": 17.8, "gauche_bonds_within_the_cell's_tails": 0, "each_molecule's_bonds_to_the_face_Å": ["O–Cu 2.04, O–Cu 2.06, O–Cu 2.10"], "packings_relaxed_with_the_potential": 80, "DFT's_other_packings_above_it_eV_per_molecule": [0.02, 0.02]}], "between_the_densities": {"molecules_per_nm²_with_the_lowest_energy_per_molecule": {"rev-vdW-DF2": 5.26, "r²SCAN+rVV10": 3.94, "optB88-vdW": 5.26, "BEEF-vdW": 4.51}, "one_density_is_within_0.05_eV_of_the_lowest_in_every_method": false, "energy_of_each_added_molecule_eV": {"from 3.94 to 4.51 per nm²": {"rev-vdW-DF2": -2.4, "r²SCAN+rVV10": -2.2, "optB88-vdW": -3.0, "BEEF-vdW": -3.9}, "from 4.51 to 5.26 per nm²": {"rev-vdW-DF2": -2.4, "r²SCAN+rVV10": -3.1, "optB88-vdW": -3.5, "BEEF-vdW": 0.4}}, "note": "An added molecule's energy is a small difference between two layers, which magnifies their errors several times."}, "structure_of_one_layer": {"molecules_per_nm²": 4.51, "cell_Å": [[-7.552, 2.518, 0.0], [-2.518, -5.035, 0.0], [0.0, 0.0, 48.0]], "atoms_Å": ["Cu -6.29 -1.26 1.00 held", "Cu -5.04 0.00 2.78 held", "Cu -3.78 1.27 4.62", "Cu -5.07 -2.52 6.51", "Cu -6.29 1.26 1.00 held", "Cu -7.55 -2.52 2.78 held", "Cu -6.27 -1.25 4.66", "Cu -4.98 0.05 6.51", "Cu -3.78 -1.26 1.00 held", "Cu -2.52 0.00 2.78 held", "Cu -3.77 -3.76 4.62", "Cu -2.52 -2.49 6.48", "Cu -3.78 1.26 1.00 held", "Cu -5.04 -2.52 2.78 held", "Cu -3.80 -1.27 4.65", "Cu -2.51 -0.03 6.33", "Cu -1.26 -1.26 1.00 held", "Cu 0.00 0.00 2.78 held", "Cu -8.80 -1.25 4.63", "Cu -7.54 0.01 6.48", "Cu -3.78 -3.78 1.00 held", "Cu -2.52 -2.52 2.78 held", "Cu -1.25 -1.28 4.65", "Cu 0.00 -0.02 6.45", "Cu -8.81 -1.26 1.00 held", "Cu -7.55 0.00 2.78 held", "Cu -6.31 1.25 4.64", "Cu -7.57 -2.51 6.37", "O -5.11 0.04 8.48", "C -6.25 -0.16 9.03", "O -7.37 -0.16 8.43", "C -6.26 -0.41 10.53", "C -7.55 -1.05 11.04", "C -7.54 -1.22 12.56", "C -8.84 -1.82 13.10", "C -8.83 -1.98 14.62", "C -10.13 -2.57 15.18", "C -10.11 -2.72 16.70", "C -11.40 -3.31 17.26", "C -11.39 -3.45 18.78", "C -12.68 -4.05 19.35", "C -12.67 -4.19 20.87", "C -13.96 -4.78 21.43", "C -13.95 -4.92 22.96", "C -15.24 -5.51 23.52", "C -15.22 -5.64 25.04", "C -16.51 -6.23 25.62", "C -16.49 -6.36 27.14", "C -17.79 -6.93 27.71", "H -6.10 0.57 11.02", "H -5.38 -1.02 10.77", "H -7.69 -2.03 10.54", "H -8.41 -0.43 10.74", "H -7.37 -0.24 13.04", "H -6.69 -1.86 12.86", "H -9.69 -1.18 12.80", "H -9.01 -2.81 12.63", "H -8.66 -0.99 15.09", "H -7.98 -2.62 14.92", "H -10.31 -3.56 14.72", "H -10.98 -1.94 14.88", "H -9.26 -3.35 17.00", "H -9.94 -1.72 17.16", "H -12.26 -2.68 16.96", "H -11.58 -4.31 16.81", "H -10.53 -4.08 19.09", "H -11.22 -2.46 19.24", "H -12.85 -5.04 18.89", "H -13.54 -3.42 19.05", "H -11.81 -4.82 21.18", "H -12.49 -3.19 21.33", "H -14.13 -5.77 20.98", "H -14.81 -4.15 21.13", "H -13.09 -5.55 23.26", "H -13.77 -3.92 23.41", "H -15.41 -6.51 23.07", "H -16.09 -4.88 23.21", "H -14.36 -6.27 25.35", "H -15.04 -4.65 25.49", "H -17.37 -5.60 25.31", "H -16.69 -7.23 25.17", "H -15.64 -7.00 27.44", "H -16.30 -5.36 27.59", "H -17.76 -7.03 28.80", "H -18.00 -7.93 27.29", "H -18.65 -6.29 27.45", "O -2.69 -3.75 8.11", "C -3.81 -3.75 8.77", "O -4.82 -3.07 8.44", "C -3.89 -4.70 9.95", "C -4.91 -4.33 11.02", "C -5.13 -5.45 12.03", "C -6.04 -5.05 13.19", "C -6.36 -6.20 14.15", "C -7.29 -5.79 15.29", "C -7.64 -6.94 16.24", "C -8.57 -6.52 17.38", "C -8.94 -7.67 18.32", "C -9.86 -7.25 19.47", "C -10.22 -8.40 20.41", "C -11.14 -7.98 21.55", "C -11.50 -9.13 22.49", "C -12.42 -8.71 23.64", "C -12.78 -9.86 24.58", "C -13.69 -9.45 25.73", "C -14.04 -10.61 26.67", "C -14.94 -10.20 27.83", "H -2.88 -4.82 10.37", "H -4.15 -5.69 9.50", "H -5.87 -4.08 10.52", "H -4.58 -3.41 11.54", "H -4.15 -5.78 12.44", "H -5.55 -6.33 11.51", "H -5.57 -4.22 13.76", "H -6.99 -4.64 12.79", "H -5.42 -6.61 14.56", "H -6.83 -7.03 13.58", "H -8.22 -5.36 14.88", "H -6.81 -4.98 15.88", "H -8.12 -7.75 15.66", "H -6.72 -7.37 16.66", "H -8.09 -5.71 17.96", "H -9.50 -6.08 16.96", "H -9.42 -8.48 17.74", "H -8.01 -8.11 18.74", "H -10.79 -6.81 19.05", "H -9.37 -6.44 20.04", "H -10.70 -9.21 19.83", "H -9.29 -8.83 20.83", "H -12.07 -7.54 21.14", "H -10.65 -7.17 22.14", "H -11.98 -9.94 21.91", "H -10.57 -9.57 22.91", "H -13.35 -8.28 23.23", "H -11.94 -7.90 24.22", "H -13.27 -10.67 24.00", "H -11.85 -10.30 24.99", "H -13.21 -8.65 26.32", "H -14.63 -9.02 25.33", "H -14.54 -11.41 26.08", "H -13.11 -11.06 27.06", "H -15.19 -11.05 28.48", "H -15.89 -9.76 27.47", "H -14.45 -9.43 28.46"]}, "run_times": ["rev-vdW-DF2 relaxation of a molecule in VASP, with the learned potential PET-MAD-S choosing the steps, 2 runs (59 atoms): 527 to 528 s each on 32 vCPUs (AMD EPYC).", "single points of a molecule in VASP, in rev-vdW-DF2, optB88-vdW, BEEF-vdW (59 atoms): 360 s on 32 vCPUs (Intel Xeon).", "single points of a molecule in VASP, in r²SCAN+rVV10 (59 atoms): 431 s on 32 vCPUs (AMD EPYC).", "rev-vdW-DF2 relaxation of a molecule in VASP, with the learned potential PET-MAD-S choosing the steps (2 atoms): 160 s on 8 vCPUs (AMD EPYC).", "single points of a molecule in VASP, in rev-vdW-DF2, optB88-vdW, BEEF-vdW (2 atoms): 206 s on 8 vCPUs (AMD EPYC).", "single points of a molecule in VASP, in r²SCAN+rVV10 (2 atoms): 183 s on 8 vCPUs (AMD EPYC).", "search over packings with the learned potential PET-MAD-S and D3, 2 runs (140 to 144 atoms): 751 to 1,029 s each on 32 vCPUs (AMD EPYC, Intel Xeon).", "rev-vdW-DF2 relaxation in VASP, with the learned potential PET-MAD-S choosing the steps, 9 runs (74 to 144 atoms): 1,434 to 9,746 s each on 32 vCPUs (AMD EPYC, Intel Xeon).", "rev-vdW-DF2 relaxation in VASP, with the learned potential PET-MAD-S choosing the steps, 8 runs (16 to 28 atoms): 620 to 1,983 s each on 16 vCPUs (AMD EPYC).", "single points in VASP, in rev-vdW-DF2, optB88-vdW, BEEF-vdW, 5 runs (74 to 144 atoms): 918 to 4,747 s each on 32 vCPUs (AMD EPYC, Intel Xeon).", "single points in VASP, in rev-vdW-DF2, optB88-vdW, BEEF-vdW, 5 runs (16 to 28 atoms): 1,541 to 3,002 s each on 16 vCPUs (AMD EPYC, Intel Xeon).", "single points in VASP, in r²SCAN+rVV10, 6 runs (16 to 144 atoms): 1,419 to 7,459 s each on 32 vCPUs (AMD EPYC).", "single points in VASP, in rev-vdW-DF2, with spin, 3 runs (74 to 144 atoms): 1,046 to 2,564 s each on 32 vCPUs (AMD EPYC, Intel Xeon).", "search over packings with the learned potential PET-MAD-S and D3 (74 atoms): 411 s on 16 vCPUs (AMD EPYC)."]}